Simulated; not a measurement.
{"formula": "Co3Ta2S8", "space_group": "Pbam", "property": "orbital make-up of the electronic states", "method": {"name": "r²SCAN, with Löwdin's projections of the states", "program": "our DFT code", "known_error": "In our tests on 61 crystals, our DFT code and VASP agreed within 0.05 eV on a centre and 1 point on a share nine times in ten, but another choice of orbitals often changes a share by 10 to 60% of itself, and typically moves a centre by 0.1 eV, or by 0.3 for an early metal's d and 0.7 for a metal's p."}, "notes": ["Our DFT code projects the states on free atoms' orbitals, made orthogonal by Löwdin's method, and our own script averages over energy, so counts and shares are approximate.", "A shell's centre is the mean energy of the middle 80% of its filled states, over all its element's atoms, and its marks are the means around their 10% and 90% points. Its count includes its share of the bonds, so a formally empty shell has one too.", "Energies are from the Fermi level, and states are counted down to −12 eV, or −17 for Ta 5d and S 3p. A shell may have gaps between its marks, so its centre is a mean and needn't be a level. Weight in a distant band can pull a mark far out, and the centre too.", "Densities of states are of both spins, and are converged to about 5%, except beside narrow peaks and in dips. Those at the Fermi level are averaged over about 0.1 eV, so beside a steep edge they take in its tail.", "The rest of the states lies in shells that aren't named, such as most elements' outer s, or in no orbital, as between the atoms. Most metals' empty p shells aren't projected on, so their neighbours' counts and shares take in part of that weight.", "These states are calculated without spin–orbit coupling, which would split Ta 5d.", "The remaining notes are on the crystal's structure and ground state.", "Without a U, r²SCAN can turn an insulating sulfide or selenide with moments into a metal, as r²SCAN did GaV₄S₈ in our tests, though most such metals had no gap in HSE06 either.", "r²SCAN can give a metal moments that are too large, or that the real one lacks, and can choose the wrong order."], "structure": {"cell": {"a": 10.379, "b": 14.386, "c": 3.276}, "sites": [["Co", "2a", 0, 0, 0], ["Co", "4g", 0.1436, 0.2667, 0], ["Ta", "4h", 0.1897, 0.8751, 0.5], ["S", "4g", 0.0147, 0.8461, 0], ["S", "4g", 0.2125, 1.0011, 0], ["S", "4h", 0.0769, 0.361, 0.5], ["S", "4h", 0.2314, 0.7099, 0.5]], "relaxed_in": "r²SCAN", "starting_structure": "a guess, made by putting other elements into another crystal's structure, and relaxing or resizing it with learned potentials"}, "values": {"filled_shells": {"Co 3d": {"electrons_per_atom": 7.6, "centre_eV": -2.02, "lower_mark_eV": -4.4, "upper_mark_eV": -0.5}, "Ta 5d": {"electrons_per_atom": 3.8, "centre_eV": null, "lower_mark_eV": null, "upper_mark_eV": -0.8}, "S 3p": {"electrons_per_atom": 4.4, "centre_eV": -3.47, "lower_mark_eV": -5.8, "upper_mark_eV": -1.1}}, "states_at_the_fermi_level_per_eV_per_atom": 0.21, "mean_states_per_eV_per_atom_in_ranges_from_the_fermi_level": {"−1.5 to 0 eV": 0.92, "−0.3 to 0 eV": 0.39, "0 to 0.3 eV": 0.14, "0 to 1.5 eV": 0.28}, "shares_at_the_fermi_level_percent": {"Co 3d": 49, "S 3p": 27, "Ta 5d": 18, "the rest": 6}, "states_at_the_fermi_level_per_eV_per_atom_of_its_element": {"Co 3d": 0.45, "Ta 5d": 0.24, "S 3p": 0.093}}, "ground_state": {"method": "r²SCAN", "program": "our DFT code", "energy_above_hull_meV_per_atom": 72, "magnetic_order": "ferromagnetic"}, "notes_on_the_results": {"notes": ["Part of Ta 5d lies far down, among the s bands, which pull its lower mark down to −10.3 eV, and can pull its centre too, which comes out at −3.70 eV, so neither is given as a value.", "Within 1.5 eV of the Fermi level the density of states, per eV and atom and averaged over about 0.1 eV, is highest (1.30) at −1.00 eV. Within 1.5 eV of the Fermi level it is lowest (0.12) at +0.25 eV."]}, "run_times": {"this_property": ["Our DFT code, r²SCAN single point with density of states (26 atoms, 132 k-points, 700-point k-mesh for the density of states, spin-polarised): 3.5 min on 16 vCPUs (AMD EPYC)."]}}